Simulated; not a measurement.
{"formula": "Sc4RuPt3", "space_group": "I4/mmm", "property": "electric field gradients and quadrupole couplings", "method": {"name": "r²SCAN", "program": "dft", "known_error": "In our tests on 74 crystals, 83 quadrupole couplings of various elements lay typically 10% from the measured ones, and within 25% four times in five, though small ones can be far off."}, "notes": ["Spin–orbit coupling is left out, which can move the gradients at and beside Pt. In our tests it moved some heavy elements' by next to nothing, and Bi's in Bi₂Se₃ by over half."], "caution": "Some of these results are doubtful; see the notes after them.", "values": {"sites": null}, "structure": {"cell": {"a": 4.536, "c": 13.444}, "sites": [["Sc", "8g", 0, 0.5, 0.1234], ["Ru", "2a", 0, 0, 0], ["Pt", "2b", 0, 0, 0.5], ["Pt", "4e", 0, 0, 0.2421]], "relaxed_in": "r²SCAN", "starting_structure": "a guess, made by putting other elements into another crystal's structure, and relaxing or resizing it with learned potentials"}, "ground_state": {"method": "r²SCAN", "program": "dft", "energy_above_hull_meV_per_atom": 15, "magnetic_order": "none"}, "notes_on_the_results": {"notes": ["The gradients are for atoms at rest. Vzz is the tensor's principal value of largest size, in 10²¹ V/m², and η its asymmetry. A site's number counts its element's sites in the structure's order. None is given as a value, since a gradient at Pt didn't settle.", "At Pt1, Vzz = +16.0 along c and η = 0.", "The gradient at Pt2 didn't settle, since its Vzz of about −5.34 changes by 1.38 on a coarser mesh of k-points.", "By Löwdin's projections, Pt1's d orbitals hold 8.98 electrons, and dxy + dx²−y² − (dxz + dyz)/2 − dz² is −0.09, with z along the axis of Vzz. These counts move charge from anions to cations, so they compare only between sites with like neighbours, and to about 0.03 electron. A positive imbalance makes Vzz more positive, but uneven p orbitals, which aren't counted, often outweigh it.", "Vzz at other sites: Sc +1.10, Ru +0.40.", "At another element's site that isn't called unsure, a coarser mesh of k-points may change the gradient by up to a quarter, or by 0.04 × 10²¹ V/m² where it is small."]}, "run_times": {"this_property": ["r²SCAN single point with electric field gradients (8 atoms, 3,087 k-points, 800 eV cutoff): 33 s on 16 vCPUs (Intel Xeon).", "r²SCAN single point with electric field gradients (8 atoms, 1,600 k-points, 800 eV cutoff): 78 s on 4 vCPUs (Intel Xeon).", "r²SCAN single point (8 atoms, 800 k-points): 28 s on 4 vCPUs (Intel Xeon).", "Together these used 16 vCPU-minutes."]}}